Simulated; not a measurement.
{"title": "Ordered monolayers of R–PO(OH)₂ (R = octyl) on bare TiN(100)", "method": "Plane-wave PAW DFT in VASP 6.6.1, at 0 K with no vibrations. rev-vdW-DF2 relaxed the structures, and r²SCAN+rVV10, optB88-vdW and BEEF-vdW are single points on those. The three vdW-DFs use VASP's recommended PAW datasets at 500 eV, and r²SCAN+rVV10 harder ones at 600 eV. The single points have real-space projectors, a dipole correction and on a metal a finer mesh of k-points than the relaxations. Smearing is Gaussian, of 0.15 eV on a metal and otherwise 0.03, and energies are extrapolated to none. At each density, rigid molecules with extended chains were packed from random starts, the learned potential PET-MAD-S with D3 relaxed and varied the best of those, and DFT relaxed the lowest few. The free molecule is the lowest of up to four conformers, with its chain extended. A second search on the potential began from the lowest arrangements of the heads and their protons that it had found with ethyl tails.", "known_errors": "This kind of calculation missed our marks against measured monolayers, each of which was compared at its measured density, or else at the one with the lowest energy per molecule. For 33 layers the change of work function was off by 0.5 to 0.6 eV (69 to 87%, by the functional), mostly too negative, which is about as poor as guessing one value. Only 8 of those were measured from a clean face, and there rev-vdW-DF2 was off by 0.4 eV (56%). The tilts of 22 were off by 23° (109%), mostly too large. The thicknesses of 13 were off by 18%, and the densities of 18 by 19%, both mostly too small. The energies are unchecked. A second, harder search of 55 random layers found a packing over 0.1 eV lower for 3 of them, by up to 0.3 eV (16%). It moved their changes of work function, which depend strongly on the packing, by about 0.14 eV (12%) on average, and by up to 1.6 eV. Finer k-points moved 16 layers' energies by at most 0.02 eV (0.3% on average). The layer is a perfect crystal with at most three molecules in its cell, on a flat face. So small a cell can space the heads unevenly, which overstates a layer's crowding. A real layer has disordered chains, domains and pinholes, and may rebuild the face, as thiolates do on Cu, Ag and Au by binding adatoms. The search started from the stated form of the head, with acidic protons free to move, so another form may be lower. No barrier to forming the layer, or to its falling apart, was calculated. The energies leave out the entropy that a gas loses on binding, and any solvent, so they don't by themselves say which density forms. ", "face": {"name": "bare TiN(100)", "made": "The slab was cut from the bulk crystal, with 4 atomic layers. The lowest 2 are held at the bulk's places. It keeps the lattice constants of r²SCAN+rVV10, and was relaxed again in each layer's own cell."}, "molecule": {"formula": "C₈H₁₉O₃P", "smiles": "OP(=O)(O)CCCCCCCC", "R": "octyl"}, "equation": "R–PO(OH)₂ → RPO₃H* + ½ H₂", "notation": "* marks what is on the face, and a negative energy is downhill from the clean face and the gas. A tilt is from the face's normal, and the thickness runs from the clean face's highest atom to each molecule's highest, both other than H, and is averaged over the cell's molecules. The change of work function is that of the vacuum level over the face, against that under the slab.", "layers": [{"molecules_per_nm²": 4.48, "area_per_molecule_Å²": 22.3, "molecules_in_the_cell": 2, "k_points": "6×6", "energy_of_the_equation_per_molecule_eV": {"rev-vdW-DF2": -3.65, "r²SCAN+rVV10": -4.01, "optB88-vdW": -4.13, "BEEF-vdW": -3.1}, "energy_per_area_in_rev-vdW-DF2_eV_per_nm²": -16.3, "change_of_work_function_eV": {"rev-vdW-DF2": 0.37, "r²SCAN+rVV10": 0.53, "optB88-vdW": 0.41, "BEEF-vdW": 0.51}, "work_function_of_the_clean_slab_eV": {"rev-vdW-DF2": 3.19, "r²SCAN+rVV10": 2.78, "optB88-vdW": 3.18, "BEEF-vdW": 3.14}, "tilt_of_each_tail_degrees": [39, 38], "thickness_Å": 11.3, "gauche_bonds_within_the_cell's_tails": 0, "each_molecule's_bonds_to_the_face_Å": ["O–Ti 2.02, O–Ti 2.11", "O–Ti 2.04, O–Ti 2.10"], "packings_relaxed_with_the_potential": 236, "DFT's_other_packings_above_it_eV_per_molecule": [0.09, 0.09, 0.12]}, {"molecules_per_nm²": 3.74, "area_per_molecule_Å²": 26.8, "molecules_in_the_cell": 1, "k_points": "7×10", "energy_of_the_equation_per_molecule_eV": {"rev-vdW-DF2": -3.63, "r²SCAN+rVV10": -3.99, "optB88-vdW": -4.1, "BEEF-vdW": -3.07}, "energy_per_area_in_rev-vdW-DF2_eV_per_nm²": -13.6, "change_of_work_function_eV": {"rev-vdW-DF2": 0.39, "r²SCAN+rVV10": 0.53, "optB88-vdW": 0.44, "BEEF-vdW": 0.52}, "work_function_of_the_clean_slab_eV": {"rev-vdW-DF2": 3.2, "r²SCAN+rVV10": 2.8, "optB88-vdW": 3.2, "BEEF-vdW": 3.15}, "tilt_of_each_tail_degrees": [51], "thickness_Å": 9.6, "gauche_bonds_within_the_cell's_tails": 0, "each_molecule's_bonds_to_the_face_Å": ["O–Ti 2.06, O–Ti 2.08"], "packings_relaxed_with_the_potential": 240, "DFT's_other_packings_above_it_eV_per_molecule": [0.05, 0.08]}, {"molecules_per_nm²": 3.2, "area_per_molecule_Å²": 31.2, "molecules_in_the_cell": 2, "k_points": "5×6", "energy_of_the_equation_per_molecule_eV": {"rev-vdW-DF2": -3.57, "r²SCAN+rVV10": -3.91, "optB88-vdW": -4.02, "BEEF-vdW": -3.11}, "energy_per_area_in_rev-vdW-DF2_eV_per_nm²": -11.4, "change_of_work_function_eV": {"rev-vdW-DF2": 0.32, "r²SCAN+rVV10": 0.45, "optB88-vdW": 0.36, "BEEF-vdW": 0.43}, "work_function_of_the_clean_slab_eV": {"rev-vdW-DF2": 3.18, "r²SCAN+rVV10": 2.79, "optB88-vdW": 3.19, "BEEF-vdW": 3.14}, "tilt_of_each_tail_degrees": [56, 57], "thickness_Å": 9.2, "gauche_bonds_within_the_cell's_tails": 0, "each_molecule's_bonds_to_the_face_Å": ["O–Ti 2.04, O–Ti 2.14", "O–Ti 2.03, O–Ti 2.14"], "packings_relaxed_with_the_potential": 240, "DFT's_other_packings_above_it_eV_per_molecule": [0.16, 0.2, 0.22]}], "between_the_densities": {"molecules_per_nm²_with_the_lowest_energy_per_molecule": {"rev-vdW-DF2": 4.48, "r²SCAN+rVV10": 4.48, "optB88-vdW": 4.48, "BEEF-vdW": 3.2}, "one_density_is_within_0.05_eV_of_the_lowest_in_every_method": true, "energy_of_each_added_molecule_eV": {"from 3.20 to 3.74 per nm²": {"rev-vdW-DF2": -4.0, "r²SCAN+rVV10": -4.4, "optB88-vdW": -4.6, "BEEF-vdW": -2.9}, "from 3.74 to 4.48 per nm²": {"rev-vdW-DF2": -3.7, "r²SCAN+rVV10": -4.1, "optB88-vdW": -4.3, "BEEF-vdW": -3.2}}, "note": "An added molecule's energy is a small difference between two layers, which magnifies their errors several times."}, "structure_of_one_layer": {"molecules_per_nm²": 4.48, "cell_Å": [[5.799, 3.314, 0.0], [-3.314, 5.799, 0.0], [0.0, 0.0, 42.0]], "atoms_Å": ["Ti -0.41 2.07 1.00 held", "N 1.66 2.49 1.00 held", "Ti 1.66 2.49 3.11 held", "N 3.73 2.90 3.11 held", "Ti 3.73 2.93 5.24", "N -0.00 -0.00 5.26", "Ti 0.01 -0.00 7.37", "N 2.89 7.03 7.30", "Ti 1.24 4.56 1.00 held", "N 3.31 4.97 1.00 held", "Ti 3.31 4.97 3.11 held", "N -0.41 2.07 3.11 held", "Ti -0.41 2.07 5.24", "N 1.66 2.48 5.26", "Ti 1.66 2.50 7.38", "N -1.23 6.23 7.33", "Ti 2.90 7.04 1.00 held", "N -0.83 4.14 1.00 held", "Ti -0.83 4.14 3.11 held", "N 1.24 4.56 3.11 held", "Ti 1.24 4.53 5.22", "N 3.31 4.97 5.26", "Ti 3.31 4.98 7.39", "N 3.75 2.89 7.34", "Ti -1.24 6.21 1.00 held", "N 0.83 6.63 1.00 held", "Ti 0.83 6.63 3.11 held", "N 2.90 7.04 3.11 held", "Ti 2.93 7.04 5.22", "N -0.83 4.15 5.26", "Ti -0.83 4.13 7.40", "N -0.41 2.07 7.35", "Ti 3.73 2.90 1.00 held", "N 0.00 0.00 1.00 held", "Ti 0.00 0.00 3.11 held", "N -1.24 6.21 3.11 held", "Ti -1.27 6.22 5.23", "N 0.83 6.63 5.24", "Ti 0.82 6.63 7.22", "N 1.22 4.57 7.30", "O 2.35 -1.60 9.41", "P 1.41 -0.74 10.25", "O 0.18 -0.20 9.46", "O 2.20 0.50 10.85", "C 0.81 -1.67 11.66", "C 0.25 -0.86 12.85", "C -0.73 -1.71 13.65", "C -1.40 -1.00 14.82", "C -2.37 -1.92 15.57", "C -3.03 -1.30 16.80", "C -3.98 -2.27 17.51", "C -4.63 -1.69 18.76", "H 2.05 1.34 10.29", "H 1.62 -2.36 11.97", "H 0.02 -2.31 11.22", "H -0.26 0.04 12.49", "H 1.09 -0.52 13.49", "H -0.22 -2.62 14.03", "H -1.52 -2.07 12.96", "H -1.95 -0.11 14.45", "H -0.64 -0.62 15.52", "H -3.15 -2.26 14.86", "H -1.83 -2.84 15.87", "H -2.25 -0.97 17.51", "H -3.59 -0.39 16.50", "H -3.43 -3.19 17.77", "H -4.77 -2.59 16.80", "H -5.32 -2.41 19.23", "H -5.20 -0.77 18.53", "H -3.86 -1.42 19.51", "O 1.79 2.66 9.46", "P 2.60 3.73 10.25", "O 3.02 4.94 9.41", "O 3.87 3.03 10.87", "C 1.67 4.25 11.70", "C 1.07 3.11 12.53", "C 0.46 3.68 13.82", "C -0.38 2.68 14.61", "C -1.01 3.33 15.85", "C -1.94 2.41 16.65", "C -2.60 3.10 17.84", "C -3.55 2.19 18.61", "H 4.70 3.08 10.27", "H 0.88 4.94 11.36", "H 2.38 4.83 12.31", "H 1.84 2.36 12.78", "H 0.31 2.58 11.93", "H -0.16 4.56 13.56", "H 1.27 4.07 14.46", "H 0.23 1.81 14.91", "H -1.19 2.28 13.96", "H -0.20 3.69 16.52", "H -1.58 4.23 15.54", "H -2.73 2.01 15.97", "H -1.38 1.52 17.00", "H -3.14 3.99 17.48", "H -1.81 3.48 18.52", "H -4.02 2.72 19.45", "H -3.02 1.32 19.02", "H -4.35 1.81 17.96"]}, "run_times": ["rev-vdW-DF2 relaxation of a molecule in VASP, with the learned potential PET-MAD-S choosing the steps, 4 runs (31 atoms): 406 to 775 s each on 32 vCPUs (AMD EPYC).", "single points of a molecule in VASP, in rev-vdW-DF2, optB88-vdW, BEEF-vdW (31 atoms): 419 s on 32 vCPUs (AMD EPYC).", "single points of a molecule in VASP, in r²SCAN+rVV10 (31 atoms): 472 s on 32 vCPUs (AMD EPYC).", "rev-vdW-DF2 relaxation of a molecule in VASP, with the learned potential PET-MAD-S choosing the steps (2 atoms): 160 s on 8 vCPUs (AMD EPYC).", "single points of a molecule in VASP, in rev-vdW-DF2, optB88-vdW, BEEF-vdW (2 atoms): 206 s on 8 vCPUs (AMD EPYC).", "single points of a molecule in VASP, in r²SCAN+rVV10 (2 atoms): 183 s on 8 vCPUs (AMD EPYC).", "search over packings with the learned potential PET-MAD-S and D3, 12 runs (64 to 116 atoms): 311 to 889 s each on 32 vCPUs (AMD EPYC, Intel Xeon).", "rev-vdW-DF2 relaxation in VASP, with the learned potential PET-MAD-S choosing the steps, 13 runs (54 to 116 atoms): 1,250 to 4,123 s each on 32 vCPUs (AMD EPYC, Intel Xeon).", "rev-vdW-DF2 relaxation in VASP, with the learned potential PET-MAD-S choosing the steps, 5 runs (24 to 40 atoms): 1,308 to 7,498 s each on 16 vCPUs (AMD EPYC, Intel Xeon).", "single points in VASP, in rev-vdW-DF2, optB88-vdW, BEEF-vdW, 5 runs (54 to 116 atoms): 1,824 to 5,213 s each on 32 vCPUs (AMD EPYC, Intel Xeon).", "single points in VASP, in rev-vdW-DF2, optB88-vdW, BEEF-vdW, 3 runs (24 to 40 atoms): 1,987 to 7,409 s each on 16 vCPUs (AMD EPYC).", "single points in VASP, in r²SCAN+rVV10, 6 runs (24 to 116 atoms): 3,061 to 15,076 s each on 32 vCPUs (AMD EPYC).", "single points in VASP, in rev-vdW-DF2, with spin, 3 runs (54 to 116 atoms): 675 to 2,682 s each on 32 vCPUs (AMD EPYC).", "search over packings with the learned potential PET-MAD-S and D3, 6 runs (36 to 54 atoms): 160 to 451 s each on 16 vCPUs (AMD EPYC, Intel Xeon)."]}